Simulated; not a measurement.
{"formula": "Cs3Mn2H9", "space_group": "P6_3/mmc", "property": "band gap", "method": {"name": "HSE06, without phonons or spin–orbit coupling", "program": "dft", "known_error": "In our tests on 44 magnetic insulators of 3d metals, HSE06 missed the measured gap, mostly an edge of absorption, by 0.7 eV on average, and was usually too wide."}, "notes": ["Whether the gap is direct is judged in the zone of the magnetic cell, which is twice as large as the crystal's primitive cell and folds its bands.", "The remaining notes are on the crystal's structure and ground state.", "r²SCAN can choose the wrong magnetic order, or give one to a crystal that really has none."], "values": {"band_gap_eV": 2.34, "gap_type": "direct", "least_direct_gap_eV": 2.34}, "structure": {"cell": {"a": 6.418, "c": 15.388}, "sites": [["Cs", "2b", 0, 0, 0.25], ["Cs", "4f", "1/3", "2/3", 0.0766], ["Mn", "4f", "1/3", "2/3", 0.6629], ["H", "6h", 0.5596, 0.1192, 0.25], ["H", "12k", 0.1993, 0.3986, 0.6094]], "relaxed_in": "r²SCAN", "starting_structure": "a guess, made by putting other elements into another crystal's structure, and relaxing or resizing it with learned potentials"}, "ground_state": {"method": "r²SCAN", "program": "dft", "energy_above_hull_meV_per_atom": 0, "band_gap_eV": 1.4, "magnetic_order": "antiferromagnetic"}, "run_times": {"this_property": ["HSE06 single point with band energies (56 atoms, 6 k-points, bands at 7 k-points, spin-polarised): 2.0 min on 32 vCPUs (Intel Xeon)."]}}